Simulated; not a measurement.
{"series": "Diffusion of Zr along the Σ11 (113)[1-10] symmetric tilt boundary of metals", "what_changes": "the host", "about": "These values are gathered from the members' own records, and the series may have further members that aren't given here. A pair of members is compared in the methods that have both. The methods disagree on it if two put it in opposite orders, each by more than any stated margin, and it's otherwise too close to tell if one is within that margin. Signs are counted likewise. A percentage is null where the mean size is within the margin. Agreement between methods doesn't show that they're right.", "quantities": [{"quantity": "activation energy in the easiest direction, in eV", "methods_and_checks": ["r²SCAN forms and saddles in the DFT code, from a learned potential's search, with the other methods as single points on those structures, scaled to their own lattices. They're at 0 K, with one defect in a small periodic cell. Each activation energy counts from the lowest state in its own cell, so a boundary that binds the mover can have a higher one than the crystal and still carry more. H, B, C, N and O were made to travel only as interstitials. This sort missed its lab check, of activation energies in metals. Differences between guests in one metal were off by 0.41 eV, or 148% of their measured size. Differences between metals' self-diffusion were off by 0.50 eV, or 54% of their measured size. Most guests' measurements are of the triple product, which includes segregation, and were compared with the route's top over the guest in the perfect crystal. The median of three of our higher-energy boundaries stood for a polycrystal. Each was taken in its easiest direction, though a real polycrystal needs the harder ones too."], "members": [{"member": "Al (fcc)", "r²SCAN": 1.52, "PBEsol": 1.55, "RPBE": 1.4}, {"member": "Cu (fcc)", "r²SCAN": 1.46, "PBEsol": 1.49, "RPBE": 1.21}, {"member": "Rh (fcc)", "r²SCAN": 2.43, "PBEsol": 2.66, "RPBE": 2.25}], "agreement": {"margin": 0.05, "all methods": {"on_each_member's_sign": {"agree": 3, "disagree": 0}, "on_each_pair's_order": {"agree": 3, "disagree": 0}}, "PBEsol against r²SCAN": {"on_each_member's_sign": {"agree": 3, "disagree": 0}, "on_each_pair's_order": {"agree": 3, "disagree": 0}, "mean_difference": 0.0967, "mean_absolute_difference_as_percent_of_the_mean_size": 5.4, "mean_absolute_difference_in_changes_between_members_as_percent_of_their_mean_size": 20.6}, "RPBE against r²SCAN": {"on_each_member's_sign": {"agree": 3, "disagree": 0}, "on_each_pair's_order": {"agree": 3, "disagree": 0}, "mean_difference": -0.183, "mean_absolute_difference_as_percent_of_the_mean_size": 10.2, "mean_absolute_difference_in_changes_between_members_as_percent_of_their_mean_size": 13.4}}}, {"quantity": "segregation energy of the lowest state, in eV (negative where it's bound)", "methods_and_checks": [{"for": ["Al (fcc)"], "about": "r²SCAN forms and saddles in the DFT code, from a learned potential's search, with the other methods as single points on those structures, scaled to their own lattices. They're at 0 K, with one defect in a small periodic cell. Each activation energy counts from the lowest state in its own cell, so a boundary that binds the mover can have a higher one than the crystal and still carry more. H, B, C, N and O were made to travel only as interstitials. This sort missed its lab check, of activation energies in metals. Differences between guests in one metal were off by 0.41 eV, or 148% of their measured size. Differences between metals' self-diffusion were off by 0.50 eV, or 54% of their measured size. Most guests' measurements are of the triple product, which includes segregation, and were compared with the route's top over the guest in the perfect crystal. The median of three of our higher-energy boundaries stood for a polycrystal. Each was taken in its easiest direction, though a real polycrystal needs the harder ones too. The perfect crystal's energy, from which a segregation energy counts, is corrected to a cell of 256 sites, by r²SCAN's change there, in every method. Ti in Al still feels its images in these cells. "}, {"for": ["Cu (fcc)", "Rh (fcc)"], "about": "r²SCAN forms and saddles in the DFT code, from a learned potential's search, with the other methods as single points on those structures, scaled to their own lattices. They're at 0 K, with one defect in a small periodic cell. Each activation energy counts from the lowest state in its own cell, so a boundary that binds the mover can have a higher one than the crystal and still carry more. H, B, C, N and O were made to travel only as interstitials. This sort missed its lab check, of activation energies in metals. Differences between guests in one metal were off by 0.41 eV, or 148% of their measured size. Differences between metals' self-diffusion were off by 0.50 eV, or 54% of their measured size. Most guests' measurements are of the triple product, which includes segregation, and were compared with the route's top over the guest in the perfect crystal. The median of three of our higher-energy boundaries stood for a polycrystal. Each was taken in its easiest direction, though a real polycrystal needs the harder ones too."}], "members": [{"member": "Al (fcc)", "r²SCAN": -0.33, "PBEsol": -0.21, "RPBE": -0.2}, {"member": "Cu (fcc)", "r²SCAN": -0.5, "PBEsol": -0.45, "RPBE": -0.36}, {"member": "Rh (fcc)", "r²SCAN": -0.28, "PBEsol": -0.32, "RPBE": -0.26}], "agreement": {"margin": 0.05, "all methods": {"on_each_member's_sign": {"agree": 3, "disagree": 0}, "on_each_pair's_order": {"agree": 2, "disagree": 0, "too_close_to_tell": 1}}, "PBEsol against r²SCAN": {"on_each_member's_sign": {"agree": 3, "disagree": 0}, "on_each_pair's_order": {"agree": 2, "disagree": 0, "too_close_to_tell": 1}, "mean_difference": 0.0433, "mean_absolute_difference_as_percent_of_the_mean_size": 18.9, "mean_absolute_difference_in_changes_between_members_as_percent_of_their_mean_size": 72.7}, "RPBE against r²SCAN": {"on_each_member's_sign": {"agree": 3, "disagree": 0}, "on_each_pair's_order": {"agree": 2, "disagree": 0, "too_close_to_tell": 1}, "mean_difference": 0.0967, "mean_absolute_difference_as_percent_of_the_mean_size": 26.1, "mean_absolute_difference_in_changes_between_members_as_percent_of_their_mean_size": 54.5}}}, {"quantity": "activation energy in the easiest direction less the perfect crystal's, in eV", "methods_and_checks": ["r²SCAN forms and saddles in the DFT code, from a learned potential's search, with the other methods as single points on those structures, scaled to their own lattices. They're at 0 K, with one defect in a small periodic cell. Each activation energy counts from the lowest state in its own cell, so a boundary that binds the mover can have a higher one than the crystal and still carry more. H, B, C, N and O were made to travel only as interstitials. This sort missed its lab check, of activation energies in metals. Differences between guests in one metal were off by 0.41 eV, or 148% of their measured size. Differences between metals' self-diffusion were off by 0.50 eV, or 54% of their measured size. Most guests' measurements are of the triple product, which includes segregation, and were compared with the route's top over the guest in the perfect crystal. The median of three of our higher-energy boundaries stood for a polycrystal. Each was taken in its easiest direction, though a real polycrystal needs the harder ones too."], "members": [{"member": "Al (fcc)", "r²SCAN": -0.39, "PBEsol": -0.4, "RPBE": -0.37}, {"member": "Cu (fcc)", "r²SCAN": -0.1, "PBEsol": -0.19, "RPBE": -0.17}, {"member": "Rh (fcc)", "r²SCAN": -1.04, "PBEsol": -1.14, "RPBE": -0.98}], "agreement": {"margin": 0.05, "all methods": {"on_each_member's_sign": {"agree": 3, "disagree": 0}, "on_each_pair's_order": {"agree": 3, "disagree": 0}}, "PBEsol against r²SCAN": {"on_each_member's_sign": {"agree": 3, "disagree": 0}, "on_each_pair's_order": {"agree": 3, "disagree": 0}, "mean_difference": -0.0667, "mean_absolute_difference_as_percent_of_the_mean_size": 13.1, "mean_absolute_difference_in_changes_between_members_as_percent_of_their_mean_size": 9.6}, "RPBE against r²SCAN": {"on_each_member's_sign": {"agree": 3, "disagree": 0}, "on_each_pair's_order": {"agree": 3, "disagree": 0}, "mean_difference": 0.00333, "mean_absolute_difference_as_percent_of_the_mean_size": 9.8, "mean_absolute_difference_in_changes_between_members_as_percent_of_their_mean_size": 13.8}}}, {"quantity": "activation energy of that mover's dilute flux in the easiest direction less the perfect crystal's, in eV (with the segregation energy counted)", "methods_and_checks": [{"for": ["Al (fcc)"], "about": "r²SCAN forms and saddles in the DFT code, from a learned potential's search, with the other methods as single points on those structures, scaled to their own lattices. They're at 0 K, with one defect in a small periodic cell. Each activation energy counts from the lowest state in its own cell, so a boundary that binds the mover can have a higher one than the crystal and still carry more. H, B, C, N and O were made to travel only as interstitials. This sort missed its lab check, of activation energies in metals. Differences between guests in one metal were off by 0.41 eV, or 148% of their measured size. Differences between metals' self-diffusion were off by 0.50 eV, or 54% of their measured size. Most guests' measurements are of the triple product, which includes segregation, and were compared with the route's top over the guest in the perfect crystal. The median of three of our higher-energy boundaries stood for a polycrystal. Each was taken in its easiest direction, though a real polycrystal needs the harder ones too. The perfect crystal's energy, from which a segregation energy counts, is corrected to a cell of 256 sites, by r²SCAN's change there, in every method. Ti in Al still feels its images in these cells. "}, {"for": ["Cu (fcc)", "Rh (fcc)"], "about": "r²SCAN forms and saddles in the DFT code, from a learned potential's search, with the other methods as single points on those structures, scaled to their own lattices. They're at 0 K, with one defect in a small periodic cell. Each activation energy counts from the lowest state in its own cell, so a boundary that binds the mover can have a higher one than the crystal and still carry more. H, B, C, N and O were made to travel only as interstitials. This sort missed its lab check, of activation energies in metals. Differences between guests in one metal were off by 0.41 eV, or 148% of their measured size. Differences between metals' self-diffusion were off by 0.50 eV, or 54% of their measured size. Most guests' measurements are of the triple product, which includes segregation, and were compared with the route's top over the guest in the perfect crystal. The median of three of our higher-energy boundaries stood for a polycrystal. Each was taken in its easiest direction, though a real polycrystal needs the harder ones too."}], "members": [{"member": "Al (fcc)", "r²SCAN": -0.72, "PBEsol": -0.61, "RPBE": -0.57}, {"member": "Cu (fcc)", "r²SCAN": -0.6, "PBEsol": -0.63, "RPBE": -0.53}, {"member": "Rh (fcc)", "r²SCAN": -1.32, "PBEsol": -1.45, "RPBE": -1.24}], "agreement": {"margin": 0.05, "all methods": {"on_each_member's_sign": {"agree": 3, "disagree": 0}, "on_each_pair's_order": {"agree": 2, "disagree": 0, "too_close_to_tell": 1}}, "PBEsol against r²SCAN": {"on_each_member's_sign": {"agree": 3, "disagree": 0}, "on_each_pair's_order": {"agree": 2, "disagree": 0, "too_close_to_tell": 1}, "mean_difference": -0.0167, "mean_absolute_difference_as_percent_of_the_mean_size": 10.2, "mean_absolute_difference_in_changes_between_members_as_percent_of_their_mean_size": 33.3}, "RPBE against r²SCAN": {"on_each_member's_sign": {"agree": 3, "disagree": 0}, "on_each_pair's_order": {"agree": 2, "disagree": 0, "too_close_to_tell": 1}, "mean_difference": 0.1, "mean_absolute_difference_as_percent_of_the_mean_size": 11.4, "mean_absolute_difference_in_changes_between_members_as_percent_of_their_mean_size": 11.1}}}]}